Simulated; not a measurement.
{"step": "Rh(cyclo[C(CHCH3)CHCHCHCH])* → Rh* + cyclo[C(CHCH3)CHCHCHCH]*", "face": "Rh(211)", "method": "r²SCAN+rVV10 single points in two plane-wave PAW programs, our DFT code and VASP 6.6.1 (at 600 eV, mostly on its GW or hard potentials, with real-space projectors and from a rough start in RPBE), on a saddle and the minima on its two sides, as rev-vdW-DF2 made them from a learned potential's path. They share the slab of 72 atoms, the k-mesh and the smearing. Both values are without spin, so that they can be compared. rev-vdW-DF2 found no moment at the saddle, though r²SCAN may have a lower, magnetic state. The minima needn't be the lowest states of the reactants and products, and a star marks what is adsorbed. This tests the programs, and says nothing of the functional's own error.", "bonded": {"before": "Rh to 5 Rh; C to 1 Rh (×6)", "top": "Rh to 5 Rh; C to 1 Rh (×5)", "after": "Rh to 5 Rh; C to 1 Rh (×6)"}, "top_above_the_minimum_before_it_eV": {"our DFT code": 0.142, "VASP": 0.143, "difference": "0.001 eV, 0.7% of their mean size"}, "top_above_the_minimum_after_it_eV": {"our DFT code": 0.144, "VASP": 0.143, "difference": "0.001 eV, 0.7% of their mean size"}, "run_times": ["r²SCAN+rVV10 single point on a slab in our DFT code, with a search for lower electronic states, 3 runs (88 atoms): 195 to 325 s each on 16 vCPUs (AMD EPYC, Intel Xeon)."]}